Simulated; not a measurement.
{"material": "P6₃/mmc MoSe₂(0001) on Fd-3m Si(111)", "family": "junctions of semiconductors and insulators", "design": {"substrate": "Si", "film": "MoSe2", "fit": 1}, "method": "One abrupt interface between two stoichiometric slabs in vacuum, at 0 K, with the film strained to the substrate. Indices are on the axes of each space group's standard setting. Each crystal was relaxed beforehand in r²SCAN+rVV10 in VASP. The learned potential PET-MAD ranked its faces and endings, and with D3 chose the arrangement, and but for magnetic metals and some other magnets set the film's thinning and inner displacements and each slab's far face, which DFT holds as they are. r²SCAN+rVV10 in our DFT code (PAW, 480 eV, dipole correction) relaxed up to 6 Å on each side of the interface, and the same atoms of each slab alone, for up to three pairs of endings. The values are those of the pair with the highest work of separation less the cost of its two cuts, which is the potential's less what the bare slabs gain in DFT. A bare slab of diamond, Si, Ge or SiC is then run again, as a single point, from parallel and opposed spins on its atoms that lack a fourth neighbour. If that lowers it by over 0.02 J/m², the joined cell is run from the same start. A cell that spin lowers by over 0.005 J/m², and leaves with a force of over 0.3 eV/Å, is relaxed again with it, and each cell's lowest state counts. That is done for the first pair of endings, and for any other that trails it by less than the first's bare slabs gain plus 0.15 J/m², and their ranking then counts each joined cell's gain too. Band edges are those of the unstrained bulk crystals in HSE06, plus any spin–orbit shift, lined up by the atoms' potentials in each slab's middle, and followed to the interface along any field there. The spin–orbit shifts of MoSe₂ are from r²SCAN in VASP.", "check_against_measurements": {"summary": "The valence offsets were compared with published measurements on 103 pairs, whatever face was measured, and the conduction offsets on 40, many of them derived from measured gaps. They were 0.91 and 0.93 eV off (root mean square). Half of the valence offsets were within 0.38 eV, but 19 missed by over 1 eV, and the worst by 3.9 eV. Sorted afterwards, those with a face that is said to be made neutral by a partly filled plane, or with a warning of a field, did no better than predicting no change, and those with a gap of over 6 eV were about 1.2 eV off. The work and the dipole are unchecked. About a fifth of the library was added after this comparison: most of its magnets, ordered alloys and semimetals, every crystal of over 24 atoms, and those with Pr, Nd or a noble gas.", "properties": {"valence offset": {"bar": "missed, with a mean error in a change of 0.92 eV, against a bar of 0.35 and 1.76 for predicting no change", "least_change_taken_as_resolved": "0.95 eV"}, "conduction offset": {"bar": "missed, with a mean error in a change of 0.70 eV, against a bar of 0.35 and 1.42 for predicting no change", "least_change_taken_as_resolved": "0.95 eV"}}}, "known_limit": "Our DFT code often warns that a k-mesh, which is shifted off Γ, lacks the crystal's symmetry. For 107 bulk crystals with that warning, the HSE06 gaps were within 0.1 eV of VASP's. Its effect on the slabs is untested.", "warnings": ["Nothing tests how far the two crystals would react in time, or whether this interface could be grown. Other faces, endings or oxygen contents can give very different values."], "caution": "Some of these results are doubtful; see the notes after them.", "substrate": {"formula": "Si", "space_group": "Fd-3m", "lattice_lengths_A": [5.431, 5.431, 5.431], "face": "(111)", "cells_in_the_ending": 1, "outer_planes_before_relaxing": "Si, Si at 0.8 Å", "hse06_gap_eV": 1.12, "r2scan_rvv10_gap_without_spin_orbit_coupling_eV": 0.72, "spin_orbit_coupling_included": false, "bare_ionisation_energy_eV": 5.17, "bare_electron_affinity_eV": 4.05}, "film": {"formula": "MoSe2", "space_group": "P6_3/mmc", "lattice_lengths_A": [3.31, 3.31, 13.126], "face": "(0001)", "cells_in_the_ending": 1, "outer_planes_before_relaxing": "Se, Mo at 1.7 Å", "on_the_relaxed_bare_face": "each element's outermost atom lies at a depth of 0.0 Å for Se and 1.7 Å for Mo", "note": "The lattice lengths are the unstrained crystal's, and the bare levels the strained film's.", "hse06_gap_eV": 1.39, "r2scan_rvv10_gap_without_spin_orbit_coupling_eV": 1.0, "spin_orbit_coupling_included": true, "bare_ionisation_energy_eV": 5.42, "bare_electron_affinity_eV": 4.03}, "fit": "4 cells of MoSe₂(0001) on 3 of Si(111), with [2-1-10] along [1-21], in 38.3 Å² and 99 atoms; the film is strained by +0.5% and +0.5% in the plane and +0.0% along its normal", "values": {"valence_offset_eV": null, "conduction_offset_eV": null, "work_of_separation_J_per_m2": null, "shortest_distance_across_A": null, "interface_dipole_eV": null, "alignment": null}, "standard_errors": {}, "definitions": {"valence_offset_eV": "The film's valence edge less the substrate's.", "conduction_offset_eV": "The film's conduction edge less the substrate's.", "work_of_separation_J_per_m2": "The energy to part the interface into two relaxed slabs, with the film still strained.", "shortest_distance_across_A": "The shortest distance between an atom of the substrate and one of the film.", "interface_dipole_eV": "How far joining raises the film's levels against the substrate's, from where a common vacuum level puts them."}, "search": ["Si ends, before relaxing and in one cell of its face, in Si, Si at 0.8 Å", "MoSe₂ ends, before relaxing and in one cell of its face, in Se, Mo at 1.7 Å", "the far face of Si, away from the interface, is capped with hydrogen, which the count of atoms includes"], "other_endings": [], "bonding": null, "structure": {"cell_A": [[0.0, 6.652, 0.0], [-5.76, -3.326, 0.0], [0.0, 0.0, 64.0]], "symbols": "Si Si Si Si Si Si Si Si Si Si Si Si Si Si Si Si H Si Si Si Si Si Si Si Si Si Si Si Si Si Si Si Si H Si Si Si Si Si Si Si Si Si Si Si Si Si Si Si Si H Se Mo Se Se Mo Se Se Mo Se Se Mo Se Se Mo Se Se Mo Se Se Mo Se Se Mo Se Se Mo Se Se Mo Se Se Mo Se Se Mo Se Se Mo Se Se Mo Se Se Mo Se Se Mo Se", "substrate_atoms": 51, "positions_from_the_learned_potential_A": [[-3.83, 0.0, 8.63], [-1.91, 1.11, 9.38], [-1.91, 1.11, 11.73], [-3.83, 2.22, 12.51], [-3.84, 2.22, 14.86], [-3.84, -0.0, 15.64], [-3.84, -0.0, 17.99], [-1.92, 1.11, 18.78], [-1.92, 1.11, 21.13], [-3.84, 2.22, 21.91], [-3.84, 2.22, 24.27], [-3.84, 0.0, 25.05], [-3.85, -0.0, 27.4], [-1.92, 1.08, 28.18], [-1.91, 1.11, 30.54], [-3.85, 2.21, 31.23], [-3.83, 0.01, 7.13], [-5.75, 3.33, 8.63], [-3.83, 4.44, 9.38], [-3.83, 4.44, 11.73], [-5.75, -1.11, 12.51], [-0.0, 2.22, 14.86], [-5.76, 3.33, 15.64], [-5.76, 3.33, 17.99], [-3.84, -2.22, 18.78], [-3.84, -2.22, 21.13], [-5.76, -1.11, 21.91], [-5.76, -1.11, 24.27], [-5.76, 3.33, 25.05], [-5.76, 3.32, 27.4], [-3.83, 4.44, 28.18], [-3.87, -2.21, 30.54], [-0.01, 2.21, 31.37], [-5.75, 3.33, 7.13], [-1.91, 3.33, 8.63], [-5.75, 1.11, 9.38], [-5.75, 1.11, 11.73], [-1.91, 5.55, 12.51], [-1.92, -1.11, 14.86], [-1.92, 3.33, 15.64], [-1.92, 3.33, 17.99], [-0.0, 4.43, 18.78], [-0.0, 4.43, 21.13], [-1.92, 5.54, 21.91], [-1.92, 5.54, 24.27], [-1.92, 3.33, 25.05], [-1.93, 3.31, 27.4], [-0.02, 4.43, 28.18], [-0.01, 4.4, 30.54], [-1.93, 5.53, 31.29], [-1.91, 3.33, 7.13], [-0.96, 3.81, 56.87], [-1.92, 5.47, 55.22], [-0.97, 3.81, 53.57], [-1.92, 5.47, 50.3], [-0.97, 3.8, 48.64], [-1.92, 5.47, 46.99], [-0.96, 3.8, 43.73], [-1.92, 5.47, 42.07], [-0.96, 3.81, 40.42], [-1.92, 5.48, 37.21], [-0.96, 3.82, 35.55], [-1.92, 5.49, 33.87], [-0.96, 0.48, 56.87], [-1.92, 2.14, 55.22], [-0.97, 0.48, 53.57], [-1.92, 2.14, 50.3], [-0.97, 0.48, 48.64], [-1.92, 2.14, 46.99], [-0.96, 0.48, 43.73], [-1.92, 2.14, 42.07], [-0.96, 0.48, 40.42], [-1.9, 2.16, 37.21], [-0.97, 0.49, 35.55], [-1.94, 2.17, 33.93], [-3.84, 2.14, 56.87], [-4.8, 3.81, 55.22], [-3.85, 2.14, 53.57], [-4.8, 3.8, 50.3], [-3.85, 2.14, 48.64], [-4.8, 3.8, 46.99], [-3.84, 2.14, 43.73], [-4.8, 3.81, 42.07], [-3.84, 2.14, 40.42], [-4.82, 3.83, 37.21], [-3.84, 2.16, 35.61], [-4.8, 3.8, 33.93], [-3.84, -1.18, 56.87], [-4.8, 0.48, 55.22], [-3.85, -1.18, 53.57], [-4.8, 0.48, 50.3], [-3.85, -1.19, 48.64], [-4.8, 0.48, 46.99], [-3.84, -1.18, 43.73], [-4.8, 0.48, 42.07], [-3.84, -1.18, 40.42], [-4.81, 0.47, 37.21], [-3.84, -1.17, 35.55], [-4.79, 0.5, 33.93]], "relaxed_positions_A": [[-3.83, 0.0, 8.63], [-1.91, 1.11, 9.38], [-1.91, 1.11, 11.73], [-3.83, 2.22, 12.51], [-3.84, 2.22, 14.86], [-3.84, 0.0, 15.64], [-3.84, 0.0, 17.99], [-1.92, 1.11, 18.78], [-1.92, 1.11, 21.13], [-3.84, 2.22, 21.91], [-3.84, 2.22, 24.27], [-3.84, 0.0, 25.05], [-3.85, -0.0, 27.41], [-1.92, 1.09, 28.19], [-1.91, 1.13, 30.55], [-3.84, 2.2, 31.29], [-3.83, 0.01, 7.13], [-5.75, 3.33, 8.63], [-3.83, 4.44, 9.38], [-3.83, 4.44, 11.73], [-5.75, -1.11, 12.51], [0.0, 2.22, 14.86], [-5.76, 3.33, 15.64], [-5.76, 3.33, 17.99], [-3.84, -2.22, 18.78], [-3.84, -2.22, 21.13], [-5.76, -1.11, 21.91], [-5.76, -1.11, 24.27], [-5.76, 3.33, 25.05], [-5.76, 3.32, 27.41], [-3.83, 4.43, 28.19], [-3.88, -2.24, 30.55], [-0.0, 2.2, 31.39], [-5.75, 3.33, 7.13], [-1.91, 3.33, 8.63], [-5.75, 1.11, 9.38], [-5.75, 1.11, 11.73], [-1.91, 5.55, 12.51], [-1.92, -1.11, 14.86], [-1.92, 3.33, 15.64], [-1.92, 3.33, 17.99], [0.0, 4.43, 18.78], [0.0, 4.43, 21.13], [-1.92, 5.54, 21.91], [-1.92, 5.54, 24.27], [-1.92, 3.33, 25.05], [-1.93, 3.31, 27.41], [-0.01, 4.43, 28.19], [0.02, 4.39, 30.55], [-1.92, 5.53, 31.24], [-1.91, 3.33, 7.13], [-0.96, 3.83, 56.79], [-1.92, 5.5, 55.14], [-0.97, 3.83, 53.49], [-1.92, 5.49, 50.22], [-0.97, 3.83, 48.56], [-1.92, 5.49, 46.91], [-0.96, 3.83, 43.65], [-1.92, 5.49, 42.0], [-0.96, 3.83, 40.34], [-1.92, 5.5, 37.14], [-0.96, 3.83, 35.51], [-1.92, 5.5, 33.83], [-0.96, 0.51, 56.79], [-1.92, 2.17, 55.14], [-0.97, 0.51, 53.49], [-1.92, 2.17, 50.22], [-0.97, 0.5, 48.56], [-1.92, 2.17, 46.91], [-0.96, 0.5, 43.65], [-1.92, 2.17, 42.0], [-0.96, 0.51, 40.34], [-1.9, 2.18, 37.19], [-0.96, 0.52, 35.51], [-1.95, 2.18, 33.87], [-3.84, 2.17, 56.79], [-4.8, 3.83, 55.14], [-3.85, 2.17, 53.49], [-4.8, 3.83, 50.22], [-3.85, 2.17, 48.56], [-4.8, 3.83, 46.91], [-3.84, 2.17, 43.65], [-4.8, 3.83, 42.0], [-3.84, 2.17, 40.34], [-4.82, 3.85, 37.19], [-3.84, 2.17, 35.58], [-4.8, 3.81, 33.87], [-3.84, -1.16, 56.79], [-4.8, 0.51, 55.14], [-3.85, -1.16, 53.49], [-4.8, 0.5, 50.22], [-3.85, -1.16, 48.56], [-4.8, 0.5, 46.91], [-3.84, -1.16, 43.65], [-4.8, 0.51, 42.0], [-3.84, -1.16, 40.34], [-4.81, 0.49, 37.19], [-3.86, -1.15, 35.51], [-4.78, 0.52, 33.87]], "largest_force_eV_per_A": 0.041}, "spins_of_the_dangling_bonds": ["from a start with opposed spins, and in our DFT code's spheres, the 3 atoms with dangling bonds on Si's joining face keep 0.22 to 0.24 µB, of both signs, when it's bare, and next to none in the joined cell", "spin on the dangling bonds of its joining face lowers Si's bare slab by 0.21 J/m², once it's relaxed again", "starting the dangling bonds with spin lowers the joined cell by next to nothing"], "notes_on_the_results": {"warnings": ["Alone, the slab of Si isn't fully reconstructed, and only its spins keep states out of the depths of its gap. Its bare levels, the dipole and the work may therefore be far from a real surface's, and so may the line-up where the crystals hardly bond.", "The joined cell has next to no gap in r²SCAN, so the offsets depend on how the states there are filled.", "The dangling bonds' spins were started only in the collinear ways that the method names, on structures that were found without them. r²SCAN often favours magnetism too much, and the real face may have none."], "why_null": "Values of valence_offset_eV, conduction_offset_eV, work_of_separation_J_per_m2, shortest_distance_across_A, interface_dipole_eV, alignment and bonding that aren't known to be sound are left out."}, "run_times": ["structure search with the learned potential PET-MAD and D3 (99 atoms): 162 s on 16 vCPUs (Intel Xeon).", "r²SCAN+rVV10 potentials and edges of a bulk crystal in our DFT code, 2 runs (2 to 6 atoms): 5 s each on 16 vCPUs (AMD EPYC, Intel Xeon).", "HSE06 band edges of a bulk crystal in our DFT code, 2 runs (2 to 6 atoms): 6 to 9 s each on 16 vCPUs (AMD EPYC, Intel Xeon).", "r²SCAN+rVV10 relaxation of a slab in our DFT code, 3 runs (48 to 99 atoms): 53 to 325 s each on 16 vCPUs (AMD EPYC).", "r²SCAN+rVV10 single point of a slab in our DFT code, 3 runs (48 to 99 atoms): 15 to 174 s each on 16 vCPUs (AMD EPYC, Intel Xeon).", "r²SCAN+rVV10 single point of a slab, from further starts of its spins, in our DFT code, 4 runs (51 to 99 atoms): 32 to 213 s each on 16 vCPUs (AMD EPYC, Intel Xeon).", "r²SCAN+rVV10 relaxation of a slab, from further starts of its spins, in our DFT code (51 atoms): 200 s on 16 vCPUs (Intel Xeon).", "HSE06 band edges of Si, at listed points and over the zone, in our DFT code (2 atoms): 7 s on 16 vCPUs (AMD EPYC).", "HSE06 band edges of MoSe₂, at listed points and over the zone, in our DFT code (6 atoms): 13 s on 16 vCPUs (AMD EPYC)."]}